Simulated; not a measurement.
{"property": "wetting of a surface by a metal: the energies of its first pseudomorphic layers", "metal": "Ir", "substrate": "bare ZrN(100)", "series": ["Whole layers on bare ZrN(100), by the metal", "Whole layers of Ir, by the substrate"], "slab": "The slab was cut from the bulk crystal, with 8 atomic layers. The lowest 2 are held at the bulk's places. Its cell has 16 atoms. ", "method": "Plane-wave PAW DFT, with a dipole correction, a 15×15 k-mesh and 0.15 eV of Gaussian smearing, from which the energies are extrapolated to none. r²SCAN+rVV10 (cutoff 570 eV) chose the structures. PBEsol (510 eV), rev-vdW-DF2 (510 eV) and RPBE (510 eV) relaxed those again wherever they give a value, with no wider search. All are on r²SCAN+rVV10's lattice. In the DFT code each final energy had a search for lower electronic states with collinear spins, which doesn't try every magnetic order. There is no spin–orbit, zero-point or thermal term, and no vibrations were calculated. The free atom is in each method's lowest state, which needn't be the real atom's.", "search": "Each layer has one atom in the face's smallest cell. It was relaxed from several symmetric places on each of the lowest stacks so far. Each method then relaxed the best again from a shifted start with no symmetry, while the other places may be saddles. The face's smallest cell allows nothing with a longer period, such as a slightly denser or looser layer, a dislocation, a ripple, or an alloy or antiferromagnetic order within a layer, any of which could lie lower. The clean face is unreconstructed too, which favours wetting where the real one reconstructs.", "definitions": "A layer's energy is the best stack's with it less the best without it, for each atom, over the unstrained bulk metal. If the first is negative, a whole layer is lower than large islands on this bare surface, so the metal wets it in equilibrium. If it's positive, this pseudomorphic layer alone doesn't wet.", "known_errors": "This method missed our own mark against measurements. In r²SCAN+rVV10 the first layer's sign gave the observed growth in 29 of 35 pairs, and wrongly said 'wets' in 1 and 'does not wet' in 5, while guessing that metals alone are wetted gets 29. Most of the latter misses are cobalt's. Real growth needn't be in equilibrium, and no nitride or carbide was among those pairs. On twelve of their own faces, metals' layers, which should be zero, were within 0.04 eV of it (about 1% of their cohesive energies). The smallest cell can hold a layer that isn't stable. ", "layers'_energies_over_the_bulk_metal_eV": {"layer 1": {"r²SCAN+rVV10": 1.58, "PBEsol": 1.73, "rev-vdW-DF2": 1.52, "RPBE": 1.48}, "layer 2": {"r²SCAN+rVV10": 0.67, "PBEsol": 0.51, "rev-vdW-DF2": 0.55, "RPBE": 0.56}, "layer 3": {"r²SCAN+rVV10": -0.16, "PBEsol": -0.1, "rev-vdW-DF2": -0.12, "RPBE": -0.1}}, "agreement_on_the_sign": {"layer 1": "all 4 methods agree", "layer 2": "all 4 methods agree", "layer 3": "all 4 methods agree"}, "first_layer's_change_of_the_surface_energy_J_per_m2": {"r²SCAN+rVV10": 2.41, "PBEsol": 2.65, "rev-vdW-DF2": 2.33, "RPBE": 2.26}, "first_layer's_binding_against_free_atoms_eV": {"r²SCAN+rVV10": 6.0, "PBEsol": 6.64, "rev-vdW-DF2": 6.19, "RPBE": 5.05}, "free_atom's_unpaired_electrons": {"r²SCAN+rVV10": 3.0, "PBEsol": 3.0, "rev-vdW-DF2": 3.0, "RPBE": 3.0}, "bulk_metal_cohesive_energy_eV": {"r²SCAN+rVV10": 7.58, "PBEsol": 8.38, "rev-vdW-DF2": 7.71, "RPBE": 6.53}, "in_r²SCAN+rVV10": {"surface_cell_ang": [[2.693, -1.795], [1.795, 2.693]], "bulk_metal": "fcc, with a = 3.834 Å", "principal_strains_of_the_layers_percent": {"against its own fcc (100)": [19.4, 19.4], "against bcc (100) at the same volume per atom": [6.4, 6.4]}, "clean_slab": {"work_function_eV": 2.23}, "with 1 layer": {"neighbours_beneath_from_the_first_layer_up": ["1 N at 2.01 Å, and straight above N at a depth of 2.01 Å"], "top_layer's_other_places_over_this_one_eV": {"2 Zr at 2.59 Å": 0.78, "1 Zr at 2.34 Å, and straight above Zr at a depth of 2.34 Å": 0.89}, "bader_charges_from_the_first_layer_up_e": [-0.5], "Hirshfeld_moments_from_the_first_layer_up_muB": [0.43], "top_layer's_d_band_centre_within_-10_to_8_eV_of_the_Fermi_level_eV": -1.71, "work_function_eV": 4.48, "atoms_ang": ["Zr 0.000 0.000 2.000", "N 2.244 0.449 2.000", "N 0.000 0.000 4.289", "Zr 2.244 0.449 4.289", "Zr 0.000 0.000 6.584", "N 2.244 0.449 6.584", "N 0.000 0.000 8.874", "Zr 2.244 0.449 8.870", "Zr 0.000 0.000 11.177", "N 2.244 0.449 11.143", "N 0.000 0.000 13.471", "Zr 2.244 0.449 13.424", "Zr 0.000 0.000 15.726", "N 2.244 0.449 15.796", "Zr 2.244 0.449 18.204", "N 0.000 0.000 17.868", "Ir 0.000 0.000 19.874"]}, "with 2 layers": {"neighbours_beneath_from_the_first_layer_up": ["1 N at 2.08 Å, and straight above N at a depth of 2.08 Å", "4 Ir at 2.55 Å, and straight above Zr at a depth of 3.01 Å"], "bader_charges_from_the_first_layer_up_e": [-0.18, -0.15], "Hirshfeld_moments_from_the_first_layer_up_muB": [0.27, 0.42], "top_layer's_d_band_centre_within_-10_to_8_eV_of_the_Fermi_level_eV": -2.06, "work_function_eV": 5.28, "atoms_ang": ["Zr 0.000 0.000 2.000", "N 2.244 0.449 2.000", "N 0.000 0.000 4.289", "Zr 2.244 0.449 4.289", "Zr 0.000 0.000 6.590", "N 2.244 0.449 6.580", "N 0.000 0.000 8.870", "Zr 2.244 0.449 8.870", "Zr 0.000 0.000 11.160", "N 2.244 0.449 11.161", "N 0.000 0.000 13.434", "Zr 2.244 0.449 13.449", "Zr 0.000 0.000 15.699", "N 2.244 0.449 15.807", "Zr 2.244 0.449 18.112", "N 0.000 0.000 17.916", "Ir 0.000 0.000 20.000", "Ir 2.244 0.449 21.122"]}, "with 3 layers": {"neighbours_beneath_from_the_first_layer_up": ["1 N at 2.05 Å, and straight above N at a depth of 2.05 Å", "4 Ir at 2.67 Å, and straight above Zr at a depth of 3.17 Å", "1 Ir at 2.55 Å and 4 Ir at 2.57 Å, and straight above Ir at a depth of 2.55 Å"], "bader_charges_from_the_first_layer_up_e": [-0.26, -0.01, -0.11], "Hirshfeld_moments_from_the_first_layer_up_muB": [0.0, 0.0, 0.0], "top_layer's_d_band_centre_within_-10_to_8_eV_of_the_Fermi_level_eV": -2.13, "work_function_eV": 4.31, "atoms_ang": ["Zr 0.000 0.000 2.000", "N 2.244 0.449 2.000", "N 0.000 0.000 4.289", "Zr 2.244 0.449 4.289", "Zr -0.001 -0.001 6.586", "N 2.243 0.448 6.583", "N -0.002 -0.002 8.872", "Zr 2.243 0.447 8.871", "Zr -0.002 -0.004 11.170", "N 2.242 0.445 11.151", "N -0.003 -0.005 13.456", "Zr 2.241 0.444 13.432", "Zr -0.004 -0.006 15.717", "N 2.240 0.443 15.798", "Zr 2.240 0.443 18.158", "N -0.004 -0.006 17.896", "Ir -0.006 -0.008 19.950", "Ir 2.239 0.441 21.324", "Ir 4.483 0.890 22.500"]}}, "run_times": ["r²SCAN+rVV10 relaxation of a clean slab (16 atoms): 335 s on 16 vCPUs (Intel Xeon).", "r²SCAN+rVV10 relaxation of whole layers, with the search for lower states, in the DFT code, 11 runs (17 to 19 atoms): 327 to 3,258 s each on 16 vCPUs (AMD EPYC, Intel Xeon).", "r²SCAN+rVV10 relaxation of whole layers from a shifted start, with no symmetry, in the DFT code, 7 runs (17 to 19 atoms): 106 to 1,155 s each on 16 vCPUs (AMD EPYC, Intel Xeon).", "PBEsol relaxation of a clean slab (16 atoms): 60 s on 16 vCPUs (Intel Xeon).", "PBEsol relaxation of whole layers, with the search for lower states, in the DFT code, 3 runs (17 to 19 atoms): 138 to 445 s each on 16 vCPUs (AMD EPYC, Intel Xeon).", "PBEsol relaxation of whole layers from a shifted start, with no symmetry, in the DFT code, 3 runs (17 to 19 atoms): 147 to 421 s each on 16 vCPUs (Intel Xeon).", "rev-vdW-DF2 relaxation of a clean slab (16 atoms): 21 s on 16 vCPUs (AMD EPYC).", "rev-vdW-DF2 relaxation of whole layers, with the search for lower states, in the DFT code, 3 runs (17 to 19 atoms): 73 to 201 s each on 16 vCPUs (AMD EPYC).", "rev-vdW-DF2 relaxation of whole layers from a shifted start, with no symmetry, in the DFT code, 3 runs (17 to 19 atoms): 116 to 201 s each on 16 vCPUs (AMD EPYC, Intel Xeon).", "RPBE relaxation of a clean slab (16 atoms): 52 s on 16 vCPUs (Intel Xeon).", "RPBE relaxation of whole layers, with the search for lower states, in the DFT code, 3 runs (17 to 19 atoms): 84 to 309 s each on 16 vCPUs (AMD EPYC, Intel Xeon).", "RPBE relaxation of whole layers from a shifted start, with no symmetry, in the DFT code, 3 runs (17 to 19 atoms): 60 to 170 s each on 16 vCPUs (AMD EPYC).", "r²SCAN+rVV10 single point of a clean slab, with the search for lower states, in the DFT code (16 atoms): 171 s on 16 vCPUs (AMD EPYC).", "r²SCAN+rVV10 states of a free atom in the DFT code (1 atoms): 242 s on 8 vCPUs (AMD EPYC).", "r²SCAN+rVV10 relaxation of a bulk metal in the DFT code (1 atoms): 12 s on 8 vCPUs (AMD EPYC).", "PBEsol single point of a clean slab, with the search for lower states, in the DFT code (16 atoms): 219 s on 16 vCPUs (Intel Xeon).", "PBEsol states of a free atom in the DFT code (1 atoms): 33 s on 8 vCPUs (AMD EPYC).", "PBEsol relaxation of a bulk metal in the DFT code (1 atoms): 8 s on 8 vCPUs (AMD EPYC).", "rev-vdW-DF2 single point of a clean slab, with the search for lower states, in the DFT code (16 atoms): 340 s on 16 vCPUs (Intel Xeon).", "rev-vdW-DF2 states of a free atom in the DFT code (1 atoms): 81 s on 8 vCPUs (AMD EPYC).", "rev-vdW-DF2 relaxation of a bulk metal in the DFT code (1 atoms): 10 s on 8 vCPUs (AMD EPYC).", "RPBE single point of a clean slab, with the search for lower states, in the DFT code (16 atoms): 247 s on 16 vCPUs (Intel Xeon).", "RPBE states of a free atom in the DFT code (1 atoms): 68 s on 8 vCPUs (AMD EPYC).", "RPBE relaxation of a bulk metal in the DFT code (1 atoms): 8 s on 8 vCPUs (AMD EPYC)."]}